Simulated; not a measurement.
{"material": "P6/mmm NbAu₂(11-20) on P3₁21 Se(10-10)", "family": "metals on semiconductors and insulators", "design": {"substrate": "Se", "film": "NbAu2", "fit": 1}, "method": "One abrupt interface between two stoichiometric slabs in vacuum, at 0 K, with the film strained to the substrate. Indices are on the axes of each space group's standard setting. Each crystal was relaxed beforehand in r²SCAN+rVV10 in VASP. The learned potential PET-MAD ranked its faces and endings, and with D3 chose the arrangement, and but for magnetic metals and some other magnets set the film's thinning and inner displacements and each slab's far face, which DFT holds as they are. r²SCAN+rVV10 in our DFT code (PAW, 480 eV, dipole correction) relaxed up to 6 Å on each side of the interface, and the same atoms of each slab alone, for up to three pairs of endings. The values are those of the pair with the highest work of separation less the cost of its two cuts, which is the potential's less what the bare slabs gain in DFT. Band edges are those of the unstrained bulk crystals in HSE06, plus any spin–orbit shift from r²SCAN in VASP, lined up by the atoms' potentials in each slab's middle, and followed to the interface along any field there.", "check_against_measurements": {"summary": "The barriers were compared with published measurements on 249 pairs, whatever face was measured and with a pair's two barriers related by its measured gap, and were 0.45 eV off for electrons and 0.53 for holes (root mean square), with the largest misses on wide gaps. Their differences between two substrates under one metal beat predicting none, though for electrons only narrowly without the gaps of over 5 eV, but those between two metals on one substrate didn't: they were 0.44 eV off against 0.38, though 70% of those measured at 0.2 eV or more had the right sign. The works were compared with those of 62 pairs, mostly from liquid drops on ceramics or glass and then raised by 28% (the median by which the solid metals' calculated surface energies exceed their liquids' measured surface tensions), and were 0.76 J/m² too high on average, most of all on nitrides, SiC and diamond, and their differences were worse than predicting none (1.04 against 0.54 J/m²). The dipole is unchecked. Where two metals' barriers were calculated to differ by 0.65 eV or more, the measured difference was typically a third of that, so a ranking of metals is the calculation's, and may not hold in real contacts. The 25 electron barriers that were calculated at 0.6 eV or less, with 1.5 eV or more for holes, were 0.5 eV too low on average. About a fifth of the library was added after this comparison: most of its magnets, ordered alloys and semimetals, every crystal of over 24 atoms, and those with Pr, Nd or a noble gas. Eleven electron barriers with those metals, seven of them Cr's, were then 0.77 eV off, or 0.43 without Cr on BN, which was 2.2 eV too low. Three more were stopped unfinished.", "properties": {"electron barrier": {"bar": "missed, with an error in a change of substrate of 0.63 eV, against a bar of 0.40 and 1.31 for predicting no change", "least_change_taken_as_resolved": "0.65 eV"}, "hole barrier": {"bar": "missed, with an error in a change of substrate of 0.80 eV, against a bar of 0.40 and 1.71 for predicting no change", "least_change_taken_as_resolved": "0.8 eV"}}, "failed": {"a barrier's change between two metals on one substrate": "an error of 0.44 eV, against a bar of 0.40 and 0.38 for predicting no change", "work of separation": "an error in a change of 1.04 J/m², against a bar of 0.45 and 0.54 for predicting no change"}}, "known_limit": "Against measurements of liquid metals on crystals with a gap, this method's works of separation did worse than predicting no change. They are those of ideal, clean faces, and can be many times the measured ones, above all on diamond, SiC and nitrides.", "warnings": ["Nothing tests how far the two crystals would react in time, or whether this interface could be grown. Other faces, endings or oxygen contents can give very different values."], "caution": "Some of these results are doubtful; see the notes after them.", "substrate": {"formula": "Se", "space_group": "P3_121", "lattice_lengths_A": [4.312, 4.312, 5.031], "face": "(10-10)", "cells_in_the_ending": 1, "outer_planes_before_relaxing": "Se, Se at 0.9 Å, Se at 1.7 Å", "hse06_gap_eV": 1.57, "r2scan_rvv10_gap_without_spin_orbit_coupling_eV": 1.09, "spin_orbit_coupling_included": true, "bare_ionisation_energy_eV": 5.42, "bare_electron_affinity_eV": 3.85}, "film": {"formula": "NbAu2", "space_group": "P6/mmm", "lattice_lengths_A": [4.65, 4.65, 2.733], "face": "(11-20)", "cells_in_the_ending": 1, "outer_planes_before_relaxing": "NbAu₂, NbAu₂ at 2.3 Å", "on_the_relaxed_bare_face": "each element's outermost atom lies at a depth of 0.0 Å for Au and 0.4 Å for Nb", "note": "The lattice lengths are the unstrained crystal's, and the bare levels the strained film's.", "bare_work_function_eV": 5.23}, "fit": "4 cells of NbAu₂(11-20) on 4 of Se(10-10), with [1-101] along [1-210], in 86.8 Å² and 132 atoms; the film is strained by +3.5% and −4.8% in the plane and +1.1% along its normal", "values": {"electron_barrier_eV": 1.19, "hole_barrier_eV": 0.39, "work_of_separation_J_per_m2": 2.14, "shortest_distance_across_A": 2.52, "interface_dipole_eV": 0.19}, "standard_errors": {}, "definitions": {"electron_barrier_eV": "The substrate's conduction edge less the Fermi level.", "hole_barrier_eV": "The Fermi level less the substrate's valence edge.", "work_of_separation_J_per_m2": "The energy to part the interface into two relaxed slabs, with the film still strained.", "shortest_distance_across_A": "The shortest distance between an atom of the substrate and one of the film.", "interface_dipole_eV": "How far joining raises the film's levels against the substrate's, from where a common vacuum level puts them."}, "search": ["the learned potential PET-MAD, with D3's dispersion, relaxed 32 placings, and has a work of separation of 2.16 J/m² for this one", "Se ends, before relaxing and in one cell of its face, in Se, Se at 0.9 Å, Se at 1.7 Å", "NbAu₂ ends, before relaxing and in one cell of its face, in NbAu₂, NbAu₂ at 2.3 Å"], "other_endings": [], "bonding": "shortest distance across 2.52 Å (Au–Se, the film's atom first); contacts within 1.17 times their covalent radii and 0.7 Å of both atoms' shortest: Au–Se 11.5 per nm² at 2.52–2.91 Å, Nb–Se 9.2 per nm² at 2.52–2.57 Å", "structure": {"cell_A": [[-8.624, 0.0, 0.0], [-4.312, -10.062, 0.0], [0.0, 0.0, 46.08]], "symbols": "Se Se Se Se Se Se Se Se Se Se Se Se Se Se Se Se Se Se Se Se Se Se Se Se Se Se Se Se Se Se Se Se Se Se Se Se Se Se Se Se Se Se Se Se Se Se Se Se Se Se Se Se Se Se Se Se Se Se Se Se Se Se Se Se Se Se Se Se Se Se Se Se Nb Au Au Nb Au Au Nb Au Au Nb Au Au Nb Au Au Nb Au Au Nb Au Au Nb Au Au Nb Au Au Nb Au Au Nb Au Au Nb Au Au Nb Au Au Nb Au Au Nb Au Au Nb Au Au Nb Au Au Nb Au Au Nb Au Au Nb Au Au", "substrate_atoms": 72, "positions_from_the_learned_potential_A": [[-6.02, -5.14, 6.89], [-7.44, -3.43, 7.67], [-6.0, -1.77, 8.59], [-8.17, -5.04, 10.77], [-5.29, -3.35, 11.61], [-8.13, -1.68, 12.47], [-5.98, -5.03, 14.5], [-7.45, -3.35, 15.35], [-5.98, -1.68, 16.2], [-8.13, -5.03, 18.23], [-5.29, -3.35, 19.08], [-8.13, -1.68, 19.93], [-5.98, -5.03, 21.97], [-7.43, -3.41, 22.91], [-6.02, -1.67, 23.68], [-9.44, -4.13, 26.89], [-6.34, -5.59, 27.7], [-0.34, -0.77, 27.92], [-10.33, -5.14, 6.89], [-3.13, -3.43, 7.67], [-1.69, -1.77, 8.59], [-3.86, -5.04, 10.77], [-9.61, -3.35, 11.61], [-3.82, -1.68, 12.47], [-10.29, -5.03, 14.5], [-3.14, -3.35, 15.35], [-1.66, -1.68, 16.2], [-3.82, -5.03, 18.23], [-9.61, -3.35, 19.08], [-3.82, -1.68, 19.93], [-10.29, -5.03, 21.97], [-3.11, -3.36, 22.82], [-1.74, -1.64, 23.71], [-4.47, -4.79, 25.8], [-3.17, -3.48, 27.14], [-6.19, -2.47, 27.84], [-1.71, -0.11, 6.89], [-7.44, -8.46, 7.67], [-6.0, -6.8, 8.59], [-3.86, -0.01, 10.77], [-5.29, -8.39, 11.61], [-8.13, -6.71, 12.47], [-1.66, 0.0, 14.5], [-7.45, -8.39, 15.35], [-5.98, -6.71, 16.2], [-3.82, 0.0, 18.23], [-5.29, -8.39, 19.08], [-8.13, -6.71, 19.93], [-1.66, 0.0, 21.97], [-7.44, -8.38, 22.74], [-5.93, -6.78, 23.64], [-4.18, -0.29, 25.94], [-7.07, -8.58, 26.63], [-9.6, -6.49, 27.14], [-6.02, -0.11, 6.89], [-11.75, -8.46, 7.67], [-10.32, -6.8, 8.59], [-8.17, -0.01, 10.77], [-9.61, -8.39, 11.61], [-3.82, -6.71, 12.47], [-5.98, 0.0, 14.5], [-11.76, -8.39, 15.35], [-10.29, -6.71, 16.2], [-8.13, 0.0, 18.23], [-9.61, -8.39, 19.08], [-3.82, -6.71, 19.93], [-5.98, 0.0, 21.97], [-11.7, -8.38, 22.88], [-10.28, -6.67, 23.7], [-5.16, -8.92, 25.45], [-10.28, -9.34, 27.03], [-3.92, -7.57, 27.9], [-5.37, -6.59, 38.84], [-3.53, -4.41, 39.18], [-9.36, -3.76, 39.19], [-10.23, -5.33, 36.78], [-8.27, -3.24, 36.69], [-4.63, -4.91, 36.68], [-5.37, -6.59, 34.36], [-3.42, -4.46, 34.36], [-9.48, -3.7, 34.36], [-10.24, -5.32, 32.06], [-8.3, -3.25, 32.0], [-4.66, -4.95, 32.02], [-6.39, -4.11, 29.77], [-3.42, -4.29, 29.68], [-9.27, -3.9, 29.56], [-6.45, -4.07, 38.84], [-4.6, -1.89, 39.18], [-1.81, -1.24, 39.19], [-2.68, -2.81, 36.78], [-0.73, -0.73, 36.69], [-5.71, -2.39, 36.68], [-6.45, -4.07, 34.36], [-4.49, -1.94, 34.36], [-1.93, -1.18, 34.36], [-2.71, -2.81, 32.09], [-0.66, -0.7, 32.1], [-5.74, -2.44, 32.08], [-7.48, -1.6, 29.82], [-4.54, -1.78, 29.73], [-1.88, -1.44, 29.8], [-7.53, -1.56, 38.84], [-9.99, -9.44, 39.18], [-7.2, -8.79, 39.19], [-3.76, -0.3, 36.78], [-6.12, -8.27, 36.69], [-11.1, -9.94, 36.68], [-7.53, -1.56, 34.36], [-9.88, -9.49, 34.36], [-7.32, -8.73, 34.36], [-3.75, -0.29, 31.99], [-6.13, -8.28, 31.98], [-11.04, -9.95, 31.99], [-4.25, -9.16, 29.81], [-9.9, -9.34, 29.58], [-7.12, -8.95, 29.49], [-4.29, -9.11, 38.84], [-11.07, -6.93, 39.18], [-8.28, -6.27, 39.19], [-9.15, -7.84, 36.78], [-7.19, -5.76, 36.69], [-3.55, -7.42, 36.68], [-4.29, -9.1, 34.36], [-10.96, -6.97, 34.36], [-8.4, -6.21, 34.36], [-9.16, -7.84, 32.01], [-7.23, -5.77, 31.99], [-3.57, -7.46, 32.06], [-5.31, -6.63, 29.77], [-10.9, -6.78, 29.77], [-8.21, -6.46, 29.52]], "relaxed_positions_A": [[-6.02, -5.14, 6.89], [-7.44, -3.43, 7.67], [-6.0, -1.77, 8.59], [-8.17, -5.04, 10.77], [-5.29, -3.35, 11.61], [-8.13, -1.68, 12.47], [-5.98, -5.03, 14.5], [-7.45, -3.35, 15.35], [-5.98, -1.68, 16.2], [-8.13, -5.03, 18.23], [-5.29, -3.35, 19.08], [-8.13, -1.68, 19.93], [-5.98, -5.03, 21.97], [-7.45, -3.39, 22.87], [-6.03, -1.67, 23.69], [-9.41, -4.11, 27.01], [-6.38, -5.62, 27.64], [-0.32, -0.76, 27.88], [-10.33, -5.14, 6.89], [-3.13, -3.43, 7.67], [-1.69, -1.77, 8.59], [-3.86, -5.04, 10.77], [-9.61, -3.35, 11.61], [-3.82, -1.68, 12.47], [-10.29, -5.03, 14.5], [-3.14, -3.35, 15.35], [-1.66, -1.68, 16.2], [-3.82, -5.03, 18.23], [-9.61, -3.35, 19.08], [-3.82, -1.68, 19.93], [-10.29, -5.03, 21.97], [-3.13, -3.36, 22.81], [-1.77, -1.63, 23.73], [-4.49, -4.86, 25.76], [-3.19, -3.53, 27.08], [-6.15, -2.47, 27.82], [-1.71, -0.11, 6.89], [-7.44, -8.46, 7.67], [-6.0, -6.8, 8.59], [-3.86, -0.01, 10.77], [-5.29, -8.39, 11.61], [-8.13, -6.71, 12.47], [-1.66, 0.0, 14.5], [-7.45, -8.39, 15.35], [-5.98, -6.71, 16.2], [-3.82, 0.0, 18.23], [-5.29, -8.39, 19.08], [-8.13, -6.71, 19.93], [-1.66, 0.0, 21.97], [-7.48, -8.4, 22.71], [-5.99, -6.75, 23.63], [-4.2, -0.27, 25.9], [-7.09, -8.58, 26.65], [-9.57, -6.54, 27.17], [-6.02, -0.11, 6.89], [-11.75, -8.46, 7.67], [-10.32, -6.8, 8.59], [-8.17, -0.01, 10.77], [-9.61, -8.39, 11.61], [-3.82, -6.71, 12.47], [-5.98, 0.0, 14.5], [-11.76, -8.39, 15.35], [-10.29, -6.71, 16.2], [-8.13, 0.0, 18.23], [-9.61, -8.39, 19.08], [-3.82, -6.71, 19.93], [-5.98, 0.0, 21.97], [-11.71, -8.37, 22.86], [-10.27, -6.68, 23.69], [-5.16, -8.95, 25.49], [-10.27, -9.31, 27.05], [-3.9, -7.54, 27.85], [-5.36, -6.61, 38.84], [-3.51, -4.43, 39.18], [-9.34, -3.77, 39.19], [-10.21, -5.34, 36.78], [-8.26, -3.26, 36.69], [-4.62, -4.92, 36.68], [-5.36, -6.6, 34.36], [-3.4, -4.48, 34.36], [-9.47, -3.71, 34.36], [-10.23, -5.32, 32.04], [-8.27, -3.26, 32.0], [-4.65, -4.95, 32.02], [-6.38, -4.12, 29.74], [-3.39, -4.39, 29.68], [-9.33, -3.82, 29.6], [-6.43, -4.09, 38.84], [-4.59, -1.91, 39.18], [-1.8, -1.26, 39.19], [-2.67, -2.83, 36.78], [-0.71, -0.74, 36.69], [-5.7, -2.41, 36.68], [-6.44, -4.09, 34.36], [-4.48, -1.96, 34.36], [-1.92, -1.2, 34.36], [-2.69, -2.82, 32.05], [-0.66, -0.73, 32.08], [-5.73, -2.44, 32.07], [-7.45, -1.59, 29.79], [-4.49, -1.88, 29.73], [-1.89, -1.34, 29.77], [-7.51, -1.58, 38.84], [-9.98, -9.46, 39.18], [-7.19, -8.81, 39.19], [-3.75, -0.31, 36.78], [-6.1, -8.29, 36.69], [-11.09, -9.96, 36.68], [-7.52, -1.57, 34.36], [-9.87, -9.51, 34.36], [-7.31, -8.74, 34.36], [-3.73, -0.31, 31.96], [-6.11, -8.29, 31.99], [-11.06, -9.96, 32.0], [-4.24, -9.15, 29.78], [-9.86, -9.44, 29.62], [-7.17, -8.87, 29.51], [-4.28, -9.12, 38.84], [-11.06, -6.94, 39.18], [-8.27, -6.29, 39.19], [-9.14, -7.86, 36.78], [-7.18, -5.77, 36.69], [-3.54, -7.44, 36.68], [-4.28, -9.12, 34.36], [-10.95, -6.99, 34.36], [-8.39, -6.23, 34.36], [-9.14, -7.86, 32.01], [-7.21, -5.78, 31.99], [-3.56, -7.46, 32.05], [-5.32, -6.63, 29.74], [-10.9, -6.89, 29.74], [-8.25, -6.37, 29.55]], "largest_force_eV_per_A": 0.072}, "notes_on_the_results": {"warnings": ["The joined cell has rearranged, moving an atom of Se in Se by 2.7 Å, and another search could end elsewhere.", "The crystals have begun to react or mix, and the values include that. These atoms have lost at least half of their shortest bonds to their own crystal, and are bonded to the other: 2 Se of Se (from Se to Nb) and 1 Se of Se (from Se to Au)."]}, "run_times": ["structure search with the learned potential PET-MAD and D3 (132 atoms): 340 s on 16 vCPUs (AMD EPYC).", "r²SCAN+rVV10 potentials and edges of a bulk crystal in our DFT code (3 atoms): 14 s on 16 vCPUs (Intel Xeon).", "HSE06 band edges of a bulk crystal in our DFT code (3 atoms): 12 s on 16 vCPUs (AMD EPYC).", "r²SCAN+rVV10 relaxation of a slab in our DFT code, 3 runs (60 to 132 atoms): 38 to 418 s each on 16 vCPUs (AMD EPYC, Intel Xeon).", "r²SCAN+rVV10 single point of a slab in our DFT code, 3 runs (60 to 132 atoms): 98 to 419 s each on 16 vCPUs (Intel Xeon)."]}